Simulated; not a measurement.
{"subject": "Segregation of P to the (20-21)[1-210] symmetric tilt boundary of Ru (hcp)", "series": ["Guests at the (20-21)[1-210] symmetric tilt boundary of Ru (hcp), in which the guest changes", "P at the grain boundaries of Ru (hcp), in which the boundary changes", "P at the (20-21)[1-210] symmetric tilt boundary of hcp metals, in which the host changes"], "method": "Plane-wave PAW r²SCAN, at a cutoff of 450 eV, with no spin–orbit coupling, zero-point energy or entropy. The periodic cell has 132 sites and one guest for every 0.72 nm² of the boundary, 8.1 Å from its images. Its size is fixed, and its second boundary, whose atoms are held, is 12.5 Å away. The learned potential PET-MAD proposed forms at the boundary from 63 starts. r²SCAN relaxed 7 of those forms, mostly the likeliest to be lowest. The perfect crystal, in a cell of 96 sites, was searched likewise. The starts had the guest both on sites and in holes, and an atom that it replaces goes to the perfect crystal. A guest beside a vacancy wasn't tried, and a large one may lie lower there. Relaxations ran to 0.015 eV/Å, looser than the program's default, on 5 k-points with a Gaussian smearing of 0.25 eV. Each energy is a single point on 33 k-points, at a smearing of 0.15 eV, with a search for lower electronic states, extrapolated to no smearing. In those the program solves a few k-points and interpolates to the rest, which isn't its default, and the search's trials take a coarser mesh. The other cells' meshes are about as dense. The other methods are such single points on r²SCAN's lowest structures, scaled to their own volume of Ru: PBEsol (360 eV, lengths × 0.9954) and RPBE (360 eV, lengths × 1.0116). Neighbours are an element's atoms up to 1.25 times as far as its nearest. A segregation energy is a form's energy less that of the guest's lowest form in the perfect crystal, so a negative one means that the boundary binds it. Whether the guest would dissolve or precipitate isn't tested.", "known_errors": "In our tests on 14 cases in metals, twice the area moved the lowest segregation energy by 0.04 eV on average (6% of the mean size, and at most 0.20 eV), and the change in the work of separation by 0.05 eV on average (5% of the mean size, and at most 0.39 eV). Harder searches on other potentials found a form over 0.05 eV lower, in the bulk or at the boundary, in none of 40 random cases, and on the faces in 1 of 40.", "lab_check": "This sort missed its lab check, of segregation energies in metals. Differences between guests' enthalpies in one metal were off by 0.43 eV, or 139% of their measured size. The median of three of our higher-energy boundaries stood for a polycrystal. Ours is the lowest site's energy at 0 K, while a measurement is made hot, and averages over many sites.", "clean_boundary": {"method": "r²SCAN", "crystal": "hcp", "disorientation_deg": 30.73, "energy_J_m2": 1.03, "excess_volume_A": 0.12, "work_of_separation_J_m2": 5.5, "roomiest_hole_radius_A": 2.03, "roomiest_hole_radius_in_the_bulk_A": 1.89, "repeat_in_coincidence_cells": 1, "found_by": "A search of 1,447 trials on interatomic potentials, ranked by the learned PET-MAD, varied the grains' slide, the boundary's number of atoms and its repeat, at the crystal's composition. r²SCAN relaxed the lowest candidates, and this is the lowest of those that ended soundly, or the simplest that ties with it."}, "in_the_perfect_crystal": [{"form": "in place of Ru", "r²SCAN": {"site_without_the_guest": {"neighbours": "12 Ru at a mean 2.67 Å", "Voronoi_volume_A3": 13.5}, "guest_to_neighbours_A": {"Ru": [2.63, 2.63, 2.63, 2.63, 2.64, 2.64, 2.71, 2.71, 2.72, 2.72, 2.73, 2.73]}, "guest_Voronoi_volume_A3": 13.5, "largest_move_of_the_host_A": 0.02, "guest_Bader_charge_e": -0.37}}], "at_the_boundary": [{"form": "in place of Ru, 1.2 Å from the plane", "such_places_per_nm2": 8.37, "r²SCAN": {"site_without_the_guest": {"neighbours": "10 Ru at a mean 2.62 Å", "Voronoi_volume_A3": 13.9}, "guest_off_that_site_A": 0.31, "guest_to_neighbours_A": {"Ru": [2.31, 2.41, 2.41, 2.44, 2.44, 2.66, 2.66, 2.78, 2.78, 2.81]}, "guest_Voronoi_volume_A3": 12.7, "largest_move_of_the_host_A": 0.37, "guest_Bader_charge_e": -0.32, "segregation_energy_eV": -1.37}}, {"form": "in place of Ru, 1.3 Å from the plane", "such_places_per_nm2": 8.37, "r²SCAN": {"site_without_the_guest": {"neighbours": "11 Ru at a mean 2.65 Å", "Voronoi_volume_A3": 13.9}, "guest_to_neighbours_A": {"Ru": [2.56, 2.61, 2.61, 2.61, 2.62, 2.63, 2.68, 2.68, 2.69, 2.72, 2.73]}, "guest_Voronoi_volume_A3": 13.7, "largest_move_of_the_host_A": 0.06, "guest_Bader_charge_e": -0.41, "segregation_energy_eV": -0.61}}, {"form": "in place of Ru, on the plane", "such_places_per_nm2": 4.18, "r²SCAN": {"site_without_the_guest": {"neighbours": "12 Ru at a mean 2.66 Å", "Voronoi_volume_A3": 13.4}, "guest_to_neighbours_A": {"Ru": [2.45, 2.46, 2.59, 2.6, 2.6, 2.6, 2.77, 2.77, 2.77, 2.78, 2.82, 2.82]}, "guest_Voronoi_volume_A3": 13.2, "largest_move_of_the_host_A": 0.11, "guest_Bader_charge_e": -0.35, "segregation_energy_eV": -0.54}}, {"form": "in place of Ru, on the plane (the roomiest site)", "such_places_per_nm2": 4.18, "r²SCAN": {"site_without_the_guest": {"neighbours": "12 Ru at a mean 2.73 Å", "Voronoi_volume_A3": 14.7}, "guest_off_that_site_A": 0.39, "guest_to_neighbours_A": {"Ru": [2.43, 2.54, 2.55, 2.57, 2.58, 2.7, 2.72, 2.74, 2.97, 3.03]}, "guest_Voronoi_volume_A3": 14.6, "largest_move_of_the_host_A": 0.05, "guest_Bader_charge_e": -0.36, "segregation_energy_eV": -0.4}}, {"form": "in place of Ru, 2.2 Å from the plane", "such_places_per_nm2": 8.37, "r²SCAN": {"site_without_the_guest": {"neighbours": "12 Ru at a mean 2.67 Å", "Voronoi_volume_A3": 13.5}, "guest_to_neighbours_A": {"Ru": [2.56, 2.56, 2.6, 2.6, 2.61, 2.61, 2.69, 2.7, 2.72, 2.77, 2.77, 2.91]}, "guest_Voronoi_volume_A3": 13.4, "largest_move_of_the_host_A": 0.08, "guest_Bader_charge_e": -0.38, "segregation_energy_eV": -0.31}}, {"form": "in place of Ru, 3.4 Å from the plane (the tightest site)", "such_places_per_nm2": 8.37, "r²SCAN": {"site_without_the_guest": {"neighbours": "12 Ru at a mean 2.66 Å", "Voronoi_volume_A3": 13.3}, "guest_to_neighbours_A": {"Ru": [2.48, 2.49, 2.53, 2.54, 2.58, 2.59, 2.75, 2.77, 2.78, 2.81, 2.81, 2.89]}, "guest_Voronoi_volume_A3": 13.2, "largest_move_of_the_host_A": 0.08, "guest_Bader_charge_e": -0.36, "segregation_energy_eV": -0.27}}], "lowest_form": {"segregation_energy_eV": {"r²SCAN": -1.37, "PBEsol": -1.32, "RPBE": -1.29}, "agreement": "The methods agree on the sign. In r²SCAN, PBEsol and RPBE the boundary binds the guest. They span 0.08 eV, or 6% of the largest."}, "cohesion": {"method": "The cell is parted at the weakest cut that was found for the clean boundary (others may be as weak) by 13 Å of vacuum, with a dipole correction, and relaxed. The change in the work of separation is the guest's energy on the faces less that in its lowest form at the boundary (Rice and Wang's measure), so a positive one strengthens it and a negative one embrittles it. This is ideal brittle parting, with no plasticity, and it matters only as far as the guest gathers there. r²SCAN relaxed 4 of the potential's forms on the faces.", "lab_check": "This sort passed its lab check, of the sign of a guest's effect on cohesion in metals. Most of those measurements are loose, and the size of the change is unchecked.", "doubts": ["Some of these results are doubtful; see the notes after them."], "with_the_guest_in_its_lowest_form_on_or_just_under_either_face": {"form": "added, 0.7 Å beyond the outermost plane of a face", "r²SCAN": {"guest_to_neighbours_A": {"Ru": [2.33, 2.34, 2.38, 2.38]}, "largest_move_of_the_host_A": 0.09, "guest_Bader_charge_e": -0.28, "change_in_work_function_eV": 0.08, "segregation_energy_eV": -3.21}, "change_in_work_of_separation_eV_per_guest": {"r²SCAN": -1.84, "PBEsol": -1.69, "RPBE": -1.71}, "at_this_coverage": {"r²SCAN": {"J_m2": -0.41, "percent_of_the_clean_work": -7.5}}, "agreement": "The methods agree on the sign. In r²SCAN, PBEsol and RPBE it lowers the work of separation of the boundary. They span 0.15 eV, or 8% of the largest."}, "with_the_guest_left_where_that_cut_finds_it": {"form": "in place of Ru, 0.2 Å beneath the outermost plane of a face", "r²SCAN": {"site_without_the_guest": {"neighbours": "8 Ru at a mean 2.63 Å"}, "guest_to_neighbours_A": {"Ru": [2.45, 2.45, 2.51, 2.51, 2.53, 2.54, 2.8, 2.81]}, "largest_move_of_the_host_A": 0.09, "guest_Bader_charge_e": -0.4, "change_in_work_function_eV": -0.08, "segregation_energy_eV": -2.56}, "change_in_work_of_separation_eV_per_guest": {"r²SCAN": -1.19, "PBEsol": -1.15, "RPBE": -1.07}, "at_this_coverage": {"r²SCAN": {"J_m2": -0.27, "percent_of_the_clean_work": -4.8}}, "agreement": "The methods agree on the sign. In r²SCAN, PBEsol and RPBE it lowers the work of this parting, which isn't the easiest. They span 0.12 eV, or 10% of the largest."}, "notes_on_the_results": {"doubts": ["In r²SCAN, on the faces, the cell without the guest is magnetic, which may be an artefact."]}}, "structure": {"about": "The lowest form at the boundary, relaxed in r²SCAN, in Å, from the guest outwards. The boundary is normal to z.", "cell": [[8.112, 0.0, 0.0], [-4.056, 8.84, 0.0], [0.0, 0.0, 25.071]], "atoms": "P 0.00 0.00 0.00; Ru 0.00 -0.20 2.30; Ru -1.36 1.79 -0.86; Ru 1.36 1.79 -0.86; Ru -1.35 -0.68 -1.91; Ru 1.35 -0.68 -1.91; Ru 1.33 -2.30 0.19; Ru -1.33 -2.30 0.19; Ru 2.76 -0.08 0.33; Ru -2.76 -0.08 0.33; Ru 0.00 2.39 1.48; Ru 0.00 1.17 -3.18; Ru 0.00 -2.96 -2.04; Ru -2.74 -0.11 2.67; Ru 2.74 -0.11 2.67; Ru 2.71 2.38 1.49; Ru -2.71 2.38 1.49; Ru -1.36 -2.37 2.83; Ru 1.36 -2.37 2.83; Ru 0.00 4.02 -0.71; Ru -2.70 1.17 -3.18; Ru 2.70 1.17 -3.18; Ru 0.00 -1.32 -4.13; Ru -1.32 1.73 3.78; Ru 1.33 1.73 3.79; Ru 0.00 -4.20 1.49; Ru 2.70 -2.96 -2.03; Ru -4.06 1.80 -0.89; Ru 4.06 -0.68 -1.91; Ru 4.06 -2.33 0.15; Ru -1.35 3.42 -2.99; Ru 1.35 3.42 -2.99; Ru -2.71 4.04 -0.72; Ru -1.34 -0.71 4.84; Ru 1.34 -0.71 4.84; Ru -2.70 -1.32 -4.13; Ru 2.71 -1.32 -4.13; Ru 2.69 -4.18 1.48; Ru 0.00 3.99 3.66; Ru 4.06 -2.36 2.82; Ru -1.35 0.54 -5.44; Ru 1.35 0.54 -5.44; Ru -1.35 -3.58 -4.32; Ru 1.35 -3.58 -4.32; Ru 0.00 -2.99 5.00; Ru -4.06 1.75 3.86; Ru 0.00 2.80 -5.25; Ru -2.70 3.98 3.69; Ru -4.05 3.43 -3.00; Ru 0.00 1.13 6.12; Ru 4.06 -0.72 4.87; Ru 2.71 -2.99 5.00; Ru 5.41 -2.96 -2.03; Ru -2.70 2.80 -5.25; Ru 2.71 2.80 -5.25; Ru -5.40 4.04 -0.72; Ru -2.70 1.14 6.13; Ru 2.70 1.14 6.13; Ru -4.06 0.54 -5.44; Ru -1.35 -1.95 -6.39; Ru 1.36 -1.95 -6.39; Ru 4.06 -3.58 -4.32; Ru -1.35 3.38 5.94; Ru 1.35 3.38 5.94; Ru 5.42 -4.18 1.48; Ru 0.00 -1.35 7.09; Ru -5.41 3.98 3.69; Ru 0.00 -0.10 -7.67; Ru -2.69 -1.34 7.08; Ru 2.70 -1.34 7.08; Ru 0.00 -4.20 -6.57; Ru 4.06 -1.95 -6.39; Ru 5.41 -2.99 5.00; Ru -4.05 3.38 5.96; Ru -1.35 2.18 -7.54; Ru 1.35 2.18 -7.54; Ru -2.70 -0.10 -7.67; Ru 2.71 -0.10 -7.67; Ru -1.35 -3.61 7.28; Ru 1.35 -3.61 7.28; Ru 2.71 -4.20 -6.57; Ru -1.35 0.52 8.39; Ru 1.35 0.52 8.39; Ru 0.00 2.77 8.20; Ru -4.05 2.18 -7.53; Ru 0.00 -2.57 -8.69; Ru -2.70 2.78 8.20; Ru 2.70 2.78 8.20; Ru 4.06 -3.61 7.28; Ru -4.06 0.52 8.38; Ru -2.70 -2.57 -8.69; Ru 2.71 -2.57 -8.69; Ru 5.41 -4.20 -6.57; Ru -1.35 -1.97 9.35; Ru 1.36 -1.97 9.35; Ru 0.00 4.03 -8.85; Ru 0.00 1.53 -9.73; Ru -1.35 -0.71 -9.88; Ru 1.35 -0.71 -9.88; Ru -2.71 4.02 -8.85; Ru -2.70 1.53 -9.73; Ru 2.71 1.53 -9.73; Ru 4.06 -1.97 9.35; Ru 0.00 -4.22 9.52; Ru 0.00 -0.11 10.62; Ru 4.06 -0.71 -9.88; Ru 2.71 -4.22 9.52; Ru -1.35 2.17 10.49; Ru 1.35 2.17 10.49; Ru -2.70 -0.11 10.62; Ru 2.71 -0.11 10.62; Ru -5.41 4.03 -8.85; Ru -4.05 2.17 10.49; Ru -1.35 -3.17 -11.06; Ru 1.35 -3.17 -11.06; Ru -1.35 3.40 -11.06; Ru 1.35 3.40 -11.06; Ru 5.41 -4.22 9.52; Ru 0.00 -2.58 11.64; Ru 4.06 -3.17 -11.06; Ru 2.71 -2.58 11.64; Ru -2.70 -2.58 11.64; Ru -4.05 3.40 -11.06; Ru -1.35 -0.71 -12.23; Ru 1.35 -0.71 -12.23; Ru 0.00 4.02 11.80; Ru 0.00 1.53 -12.39; Ru -2.70 4.02 11.80; Ru -2.70 1.53 -12.39; Ru 2.71 1.53 -12.39; Ru 4.06 -0.71 -12.23; Ru -5.41 4.02 11.80"}, "run_times": ["relaxations with the learned potential PET-MAD, which propose the guest's sites, 3 runs (96 to 132 atoms): 147 to 289 s each on 16 vCPUs (AMD EPYC).", "r²SCAN relaxation, 12 runs (96 to 133 atoms): 79 to 542 s each on 8 vCPUs (AMD EPYC, Intel Xeon).", "r²SCAN single point, with a search for lower electronic states, in the DFT code, 2 runs (96 atoms): 659 to 805 s each on 8 vCPUs (AMD EPYC).", "PBEsol stresses of the perfect crystal, for its lattice, in the DFT code (2 atoms): 13 s on 16 vCPUs (AMD EPYC).", "PBEsol single point, with a search for lower electronic states, in the DFT code, 2 runs (96 atoms): 295 to 418 s each on 8 vCPUs (AMD EPYC).", "RPBE stresses of the perfect crystal, for its lattice, in the DFT code (2 atoms): 13 s on 16 vCPUs (AMD EPYC).", "RPBE single point, with a search for lower electronic states, in the DFT code, 2 runs (96 atoms): 255 to 379 s each on 8 vCPUs (AMD EPYC).", "r²SCAN single point, with a search for lower electronic states, in the DFT code, 7 runs (132 atoms): 624 to 1,185 s each on 16 vCPUs (AMD EPYC, Intel Xeon).", "PBEsol single point, with a search for lower electronic states, in the DFT code (132 atoms): 420 s on 16 vCPUs (AMD EPYC).", "PBEsol single point, with a search for lower electronic states, in the DFT code, 4 runs (132 to 133 atoms): 21 to 32 s each on one H200.", "RPBE single point, with a search for lower electronic states, in the DFT code (132 atoms): 402 s on 16 vCPUs (Intel Xeon).", "RPBE single point, with a search for lower electronic states, in the DFT code, 4 runs (132 to 133 atoms): 25 to 38 s each on one H200.", "r²SCAN relaxation, 5 runs (132 to 133 atoms): 325 to 1,024 s each on 16 vCPUs (AMD EPYC, Intel Xeon).", "r²SCAN relaxation (132 atoms): 16 s on one H200.", "r²SCAN single point, with a search for lower electronic states, in the DFT code, in which at least one calculation stopped for want of memory (132 atoms): 4,248 s on 16 vCPUs (AMD EPYC).", "r²SCAN single point, with a search for lower electronic states, in the DFT code, 3 runs (132 to 133 atoms): 140 to 178 s each on one H200."]}